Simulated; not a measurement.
{"property": "nucleation of a metal on a surface: a small cluster, flat against heaped", "metal": "Mo", "atoms": 6, "substrate": "bare TiN(111), ending in Ti", "series": ["Mo clusters on bare TiN(111), ending in Ti, by the number of atoms", "Clusters of 6 atoms on bare TiN(111), ending in Ti, by the metal", "Clusters of 6 Mo atoms, by the substrate"], "slab": "The slab was cut from the bulk crystal, with 7 atomic layers, of which 4 are Ti. The lowest 3 are held at the bulk's places. A held layer of O covers its back. Its cell has 96 atoms. This slab's lowest state is magnetic in r²SCAN+rVV10, and more weakly so in RPBE, which wasn't checked against a measurement.", "method": "Plane-wave PAW DFT, with a dipole correction, a 3×3 k-mesh and 0.15 eV of Gaussian smearing, from which the energies are extrapolated to none. PBEsol (cutoff 510 eV) chose the structures. r²SCAN+rVV10 (570 eV) and RPBE (510 eV) relaxed those again wherever they give a value, with no wider search. All are on r²SCAN+rVV10's lattice. In the DFT code each final energy had a search for lower electronic states with collinear spins, which doesn't try every magnetic order. There is no spin–orbit, zero-point or thermal term, and no vibrations were calculated. The free atom is in each method's lowest state, which needn't be the real atom's.", "search": "The learned potentials PET-MAD-S v1.6.0 and PET-OMat-S v1.0.0 (with D3) and a third one relaxed 510 random, grown and altered starts, and any that split or came within 4.3 Å of its periodic image was dropped. PBEsol at 450 eV on a 2×2 k-mesh shifted off Γ began to relax 23 of their low structures, and went on with 8, of which 3 had the full settings. A potential also chose some of the relaxations' steps, but every structure here ends on DFT's own forces (at most 0.06 eV/Å, or 0.08 in the other relaxed methods).", "definitions": "A cluster is heaped if an atom sits on top of others, or stands over 1.2 Å above one and clearly further from the slab, so an upright one counts. Any other is called flat, and can be tilted, puckered or even three-dimensional. Either may be a saddle. One under which a bond of the slab has parted counts apart, as reacted. Reactions, alloying and defects weren't searched for. But for their difference, the energies are of the lower of flat and heaped, and a positive binding is a gain.", "known_errors": "This method missed our own marks against measurements. In r²SCAN+rVV10, dimers' binding on metals had a median error of 47% (0.09 eV; always guessing the measured median gives 34%), too strong in 6 of 14, with the right sign in 10 of 11 changes over 0.1 eV. Lone atoms' binding, nearly all on metals, had a median error of 26% (0.53 eV; always guessing the measured median gives 15%), too strong in 21 of 26, with the right sign in 48 of 62 changes over 0.1 eV. Whether the flat cluster of six is the lower gave the observed wetting in 50 of 59 pairs, and wrongly said 'wets' in 9 and 'does not wet' in 0, while guessing that metals alone are wetted gets 50. No nitride, silica or passivated face was among these. A search of twice the effort from another seed, on 25 random pairs of this sort, ended over 0.1 eV lower for 8 of 129 structures and as much higher for 1 (by at most 1.2 eV, or 11% of that one's binding against free atoms). It found 6 forms that the first hadn't, and missed 3. With a denser mesh (and a metal one layer thicker) or a wider sheet, the binding per atom of 12 clusters of four against free atoms moved by at most 0.09 eV (2%). Heaped less flat moved by at most 0.11 eV (10% of its mean size), but for one case whose new search missed the lowest heap, by 2.0 eV.", "doubts": ["Some of these results are doubtful; see the notes after them."], "energies_eV": {"heaped less flat, for the whole cluster (positive if flat is lower)": {"PBEsol": 0.99, "r²SCAN+rVV10": 0.98, "RPBE": 0.97}, "binding per atom, against lone adatoms": {"PBEsol": 1.09, "r²SCAN+rVV10": 1.01, "RPBE": 0.96}, "binding of the last atom, against a lone adatom": {"PBEsol": 1.31, "r²SCAN+rVV10": 1.23, "RPBE": 1.17}, "energy per atom over the bulk metal": {"PBEsol": 0.97, "r²SCAN+rVV10": 1.0, "RPBE": 0.77}, "binding per atom, against free atoms": {"PBEsol": 6.15, "r²SCAN+rVV10": 4.99, "RPBE": 4.88}, "binding against two clusters, of 4 and 2 atoms": {"PBEsol": 0.92, "r²SCAN+rVV10": 0.86, "RPBE": 0.74}, "binding against two clusters, of 3 and 3 atoms": {"PBEsol": 1.49, "r²SCAN+rVV10": 1.39, "RPBE": 1.22}}, "agreement_on_the_sign": {"heaped less flat, for the whole cluster (positive if flat is lower)": "all 3 methods agree", "binding per atom, against lone adatoms": "all 3 methods agree"}, "structures_in_PBEsol": {"surface_cell_ang": [[10.35, 0.0], [-5.17, 8.96]], "flat": {"shape": "planar", "raised_atoms": 0, "distances_between_neighbours_ang": [2.25, 2.28, 2.4, 2.49, 2.51, 2.6, 2.71, 2.94, 3.05], "each_atom's_nearest_in_the_slab_ang": ["Ti 2.54, Ti 2.70", "Ti 2.69, Ti 2.72, Ti 2.98", "Ti 2.69, Ti 2.92, Ti 2.93", "Ti 2.66, Ti 2.80, Ti 2.91", "Ti 2.56, Ti 2.56", "Ti 2.58, Ti 2.75"], "heights_over_the_clean_slab's_highest_atom_but_H_ang": [2.15, 2.22, 2.27, 2.24, 2.12, 2.17], "largest_move_of_a_slab_atom_but_H_ang": 0.11, "bader_charge_e": -2.89, "atoms'_Hirshfeld_moments_muB": [0.0, 0.0, 0.0, 0.0, 0.0, 0.0], "moment_of_the_cell_muB": 0.0, "work_function_eV": 3.65, "binding_within_the_cluster_lifted_off_and_frozen_eV": 18.44, "binding_of_that_frozen_cluster_to_the_slab_eV": 18.47, "distance_to_its_periodic_image_ang": 5.3, "atoms_from_its_middle_ang": ["Mo 2.38 1.74 -0.05", "Mo 0.28 2.54 0.03", "Mo 0.69 -0.37 0.08", "Mo -1.99 -1.83 0.05", "Mo 0.08 -2.78 -0.07", "Mo -1.44 0.71 -0.03"], "nearest_slab_atoms_ang": ["Ti 1.35 0.88 -2.21", "Ti -1.19 -3.57 -2.15", "Ti 1.35 -2.10 -2.19", "Ti -1.14 -0.66 -2.19", "Ti -1.18 2.33 -2.23", "Ti 3.91 2.35 -2.19", "Ti 1.39 3.78 -2.12", "Ti -3.70 -2.11 -2.15", "Ti -3.73 0.85 -2.15", "N -0.32 -2.14 -3.35", "N 2.26 2.37 -3.35", "Ti 1.38 -5.09 -2.16"]}, "heaped": {"shape": "three-dimensional", "raised_atoms": 1, "distances_between_neighbours_ang": [2.28, 2.31, 2.35, 2.42, 2.51, 2.83, 2.83, 2.84, 2.85, 2.88], "each_atom's_nearest_in_the_slab_ang": ["Ti 2.59, Ti 2.73, Ti 2.92", "Ti 2.50, Ti 2.68", "Ti 2.50, Ti 2.64", "Ti 2.46, Ti 2.55", "Ti 2.58, Ti 2.78", "Ti 3.05"], "heights_over_the_clean_slab's_highest_atom_but_H_ang": [2.2, 2.09, 2.14, 2.04, 2.2, 3.22], "largest_move_of_a_slab_atom_but_H_ang": 0.23, "bader_charge_e": -2.53, "atoms'_Hirshfeld_moments_muB": [0.0, 0.0, 0.0, 0.0, 0.0, 0.0], "moment_of_the_cell_muB": 0.0, "work_function_eV": 3.62, "binding_within_the_cluster_lifted_off_and_frozen_eV": 17.49, "binding_of_that_frozen_cluster_to_the_slab_eV": 18.42, "distance_to_its_periodic_image_ang": 5.7, "atoms_from_its_middle_ang": ["Mo 2.25 -0.54 -0.12", "Mo -0.95 1.85 -0.22", "Mo -2.43 -0.57 -0.17", "Mo -0.05 -2.17 -0.28", "Mo 1.55 1.64 -0.11", "Mo -0.37 -0.21 0.90"], "nearest_slab_atoms_ang": ["Ti 0.14 -3.41 -2.39", "Ti 0.16 2.48 -2.37", "Ti -2.35 -1.93 -2.27", "Ti 0.12 -0.39 -2.10", "Ti 2.69 0.99 -2.33", "Ti 2.66 -1.91 -2.27", "Ti -2.40 1.00 -2.30", "Ti -5.00 -0.49 -2.27", "Ti -2.42 3.97 -2.31", "N 1.00 -1.93 -3.45", "N -1.57 2.52 -3.47", "N -1.55 -0.47 -3.45"]}}, "lone_adatom": {"binding_against_the_free_atom_eV": {"PBEsol": 5.06, "r²SCAN+rVV10": 3.98, "RPBE": 3.92}, "in_PBEsol": {"each_atom's_nearest_in_the_slab_ang": ["Ti 2.46, Ti 2.46, Ti 2.46"], "heights_over_the_clean_slab's_highest_atom_but_H_ang": [1.83], "largest_move_of_a_slab_atom_but_H_ang": 0.09, "bader_charge_e": -0.76, "atoms'_Hirshfeld_moments_muB": [-0.2], "moment_of_the_cell_muB": 3.6, "work_function_eV": 4.39}}, "free_atom's_unpaired_electrons": {"PBEsol": 6.0, "r²SCAN+rVV10": 6.0, "RPBE": 6.0}, "bulk_metal_cohesive_energy_eV": {"PBEsol": 7.12, "r²SCAN+rVV10": 5.99, "RPBE": 5.65}, "clean_slab_in_PBEsol": {"work_function_eV": 4.6}, "other_runs": "Those of the lone adatom, the clean slab and the other references are in this pair's record of two atoms, and each smaller cluster's in its own.", "notes_on_the_results": {"doubts": ["Under the lone adatom, the slab's own moment changed by -3 μB in PBEsol.", "Under the flat cluster of 5, the slab's own moment changed by -7 μB in PBEsol.", "Under the heaped cluster of 5, the slab's own moment changed by -7 μB in PBEsol.", "With 6 Mo a learned potential gave a lower structure that came too near its periodic image, such as an endless chain, so a larger cell may hold a lower and longer shape.", "The program questioned the state or energy of the lone adatom in PBEsol (unconfirmed_state), the lone adatom in r²SCAN+rVV10 (unconfirmed_state), the lone adatom in RPBE (unconfirmed_state), the flat cluster of 5 in r²SCAN+rVV10 (unconfirmed_state) and the heaped cluster of 5 in r²SCAN+rVV10 (unconfirmed_state).", "The clean slab is magnetic in PBEsol, r²SCAN+rVV10 and RPBE, which may be an artefact, and the energies there include whatever of that magnetism the metal quenches."]}, "run_times": ["relaxations with a learned potential, and not DFT, 5 runs (102 atoms): 1 to 27 s each on one shared H100.", "search for a cluster's structures on the learned potential PET-MAD-S v1.6.0 (102 atoms): 589 s on 8 vCPUs (AMD EPYC).", "search for a cluster's structures on the learned potential PET-OMat-S v1.0.0 (102 atoms): 621 s on 8 vCPUs (AMD EPYC).", "PBEsol points of a first look at a cluster, in the DFT code, 12 runs (102 atoms): 108 to 178 s each on 16 vCPUs (AMD EPYC).", "PBEsol points of a first look at a cluster (first steps chosen on PET-MAD-S v1.6.0, corrected to them), in the DFT code, 5 runs (102 atoms): 114 to 185 s each on 16 vCPUs (AMD EPYC).", "PBEsol points of a first look at a cluster (first steps chosen on PET-OMat-S v1.0.0, corrected to them), in the DFT code, 6 runs (102 atoms): 114 to 155 s each on 16 vCPUs (AMD EPYC).", "PBEsol points that relax a cluster (first steps chosen on PET-MAD-S v1.6.0, corrected to them), in the DFT code, 2 runs (102 atoms): 113 to 194 s each on 16 vCPUs (AMD EPYC).", "PBEsol points that relax a cluster, in the DFT code, 4 runs (102 atoms): 116 to 261 s each on 16 vCPUs (AMD EPYC).", "PBEsol points that relax a cluster (first steps chosen on PET-OMat-S v1.0.0, corrected to them), in the DFT code, 2 runs (102 atoms): 152 to 417 s each on 16 vCPUs (AMD EPYC).", "PBEsol points that relax a cluster, with the search for lower states (first steps chosen on PET-MAD-S v1.6.0, corrected to them), in the DFT code (102 atoms): 404 s on 32 vCPUs (Intel Xeon).", "PBEsol points that relax a cluster, with the search for lower states (first steps chosen on PET-OMat-S v1.0.0, corrected to them), in the DFT code, 2 runs (102 atoms): 394 to 506 s each on 32 vCPUs (Intel Xeon).", "r²SCAN+rVV10 points that relax a cluster, with the search for lower states (first steps chosen on PET-MAD-S v1.6.0, corrected to them), in the DFT code (102 atoms): 1,409 s on 32 vCPUs (AMD EPYC).", "RPBE points that relax a cluster, with the search for lower states (first steps chosen on PET-MAD-S v1.6.0, corrected to them), in the DFT code (102 atoms): 412 s on 32 vCPUs (AMD EPYC).", "PBEsol single points of a cluster lifted off its slab, with the search for lower states, in the DFT code, 2 runs (6 atoms): 72 to 107 s each on 8 vCPUs (AMD EPYC).", "r²SCAN+rVV10 points that relax a cluster, with the search for lower states (first steps chosen on PET-OMat-S v1.0.0, corrected to them), in the DFT code (102 atoms): 1,028 s on 32 vCPUs (AMD EPYC).", "RPBE points that relax a cluster, with the search for lower states (first steps chosen on PET-OMat-S v1.0.0, corrected to them), in the DFT code (102 atoms): 427 s on 32 vCPUs (AMD EPYC)."]}